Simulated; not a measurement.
{"formula": "AlTa2Te4", "space_group": "P2_1/c", "property": "plasma frequency and Fermi velocity", "method": {"name": "r²SCAN+rVV10", "program": "The DFT code and BoltzTraP2 26.3.1", "known_error": "In our tests on 28 metals, its plasma frequencies missed the measured ones by 13% in the median and were mostly too high, most of all in the magnets Fe and FeSn, at 1.7 and 2.6 times the measured."}, "notes": ["BoltzTraP2 interpolated the bands from 4568 irreducible k-points. The sums over the Fermi surface are at 300 K, without spin–orbit coupling. The plasma frequency is Drude's, unscreened. All electrons are taken to have one mean free path λ, which isn't calculated. Correlations that make electrons heavier are left out."], "structure": {"cell": {"a": 6.464, "b": 8.104, "c": 14.854, "beta": 107.92}, "sites": [["Al", "4e", 0.25, 0.1243, 0.2506], ["Ta", "4e", 0.148, 0.0359, 0.7495], ["Ta", "4e", 0.3526, 0.7154, 0.7504], ["Te", "4e", 0.0631, 0.2374, 0.3801], ["Te", "4e", 0.1199, 0.7348, 0.38], ["Te", "4e", 0.38, 0.5134, 0.1194], ["Te", "4e", 0.4361, 0.0124, 0.1204]], "relaxed_in": "r²SCAN+rVV10", "starting_structure": "a guess, made by putting other elements into another crystal's structure, and relaxing or resizing it with learned potentials"}, "values": {"plasma_frequency_eV": 1.78, "rms_fermi_velocity_1e5_m_per_s": 2.77, "resistivity_times_mean_free_path_1e-16_ohm_m2": 45.7, "lowest_plasma_frequency_eV": 0.52, "highest_plasma_frequency_eV": 2.59, "resistivity_times_mean_free_path_along_best_axis_1e-16_ohm_m2": 21.7, "resistivity_times_mean_free_path_along_worst_axis_1e-16_ohm_m2": 409}, "ground_state": {"method": "r²SCAN+rVV10", "program": "dft", "energy_above_hull_meV_per_atom": 0, "magnetic_order": "none"}, "notes_on_the_results": {"notes": ["The plasma frequency is 2.59 eV along a, 1.61 along b and 0.52 normal to the ab plane, with a root mean square of 1.78. On their own k-mesh, these sums have 0.42 states per eV and atom at the Fermi level.", "The resistivity times λ is 21.7 × 10⁻¹⁶ Ω m² along a, 58.8 along b and 409 normal to the ab plane, with a harmonic mean of 45.7.", "The remaining notes are on the crystal's structure and ground state.", "The ground state's Fermi level lies about 0.7 eV below a gap of about 0.5 eV, with 4 holes between them for every 28 atoms."]}, "run_times": {"this_property": ["r²SCAN+rVV10 single point with band energies, 18 runs (28 atoms, 72 k-points): from 39 s (bands at 38 k-points) to 5.8 min (bands at 761 k-points) on 16 vCPUs (AMD EPYC), summing to 67 min.", "BoltzTraP2, band interpolation and Boltzmann transport, 5 runs (28 atoms): from 2 s (6 bands, 224 irreducible k-points) to 11 s (8 bands, 1,666 irreducible k-points) on 4 vCPUs (AMD EPYC), summing to 22 s.", "BoltzTraP2, band interpolation and Boltzmann transport (28 atoms, 8 bands, 4,568 irreducible k-points): 47 s on 32 vCPUs (AMD EPYC).", "Together these used 18 vCPU-hours."]}}